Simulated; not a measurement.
{"formula": "GaCr5S8", "space_group": "Cm", "property": "magnetic ground state among collinear orders", "method": {"name": "r²SCAN", "program": "dft", "known_error": "On insulators without a U in our tests, it told rightly whether a magnet has a net moment or is an antiferromagnet in 124 of 135, missed measured ordered moments by 0.4 μB on average, and gave an order to 9 of 22 that really have none. Its competing phases and elements may have used one too. Put on one zero, their energies agreed within 0.13 meV per atom in nine of ten, but about one magnetic run in fifty ended in another state."}, "notes": ["The moments are spins alone, and a site's is that within a sphere whose radius is about 0.4 of its atom's shortest bond.", "A label such as Cr3 counts that element's sites, in the structure's order."], "caution": "Some of these results are doubtful; see the notes after them.", "structure": {"cell": {"a": 17.942, "b": 3.461, "c": 8.553, "beta": 105.23}, "sites": [["Ga", "2a", 0, 0, 0], ["Cr", "2a", 0.1194, 0, 0.4373], ["Cr", "2a", 0.1629, 0, 0.793], ["Cr", "2a", 0.455, 0, 0.4566], ["Cr", "2a", 0.7523, 0, 0.12], ["Cr", "2a", 0.8043, 0, 0.4829], ["S", "2a", 0.0339, 0, 0.6059], ["S", "2a", 0.2219, 0, 0.3024], ["S", "2a", 0.2874, 0, 0.9673], ["S", "2a", 0.3752, 0, 0.6387], ["S", "2a", 0.5442, 0, 0.2832], ["S", "2a", 0.6254, 0, 0.947], ["S", "2a", 0.6985, 0, 0.6174], ["S", "2a", 0.8823, 0, 0.2986]], "relaxed_in": "r²SCAN", "starting_structure": "a guess, made by putting other elements into another crystal's structure, and relaxing or resizing it with learned potentials"}, "values": {"magnetic_order": "ferrimagnetic", "kind_of_order_is_decided_in_this_method": true, "net_moment_μB_per_formula_unit": 3.0, "magnetisation_T": 0.14, "site_moments_μB": {"Cr3": 2.64, "Cr1": 2.7, "Cr5": -2.62, "Cr2": -2.61, "Cr4": 2.63, "S1": -0.04, "S3": -0.03, "S4": 0.04, "S5": -0.08}, "list_of_orders": [{"order": "spins opposed in all of the Cr–Cr pairs at 3.06 Å, none at 3.36 Å, none at 3.40 Å, all at 4.36 Å and all at 4.63 Å", "energy_meV_per_magnetic_atom": -2.3}, {"order": "parallel spins", "energy_meV_per_magnetic_atom": 0}, {"order": "spins opposed in all of the Cr–Cr pairs at 3.06 Å, none at 3.36 Å, all at 3.40 Å, none at 4.36 Å and all at 4.63 Å", "energy_meV_per_magnetic_atom": 0.4}, {"order": "spins opposed in half of the Cr–Cr pairs at 3.06 Å, none at 3.36 Å, half at 3.40 Å, none at 4.36 Å and half at 4.63 Å", "energy_meV_per_magnetic_atom": 0.4}, {"order": "the ground state's order (spins opposed in all of the Cr–Cr pairs at 3.06 Å, all at 3.36 Å, half at 3.40 Å, half at 4.36 Å and all at 4.63 Å)", "energy_meV_per_magnetic_atom": 0.5}]}, "ground_state": {"method": "r²SCAN", "program": "dft", "energy_above_hull_meV_per_atom": 65}, "notes_on_the_results": {"notes": ["By their coarse meshes of k-points, the list's energies can be several meV off.", "The crystal's relaxation moved far from the starting structure.", "The crystal's relaxation began in space group C2/m with 14 atoms in the primitive cell, and didn't keep that symmetry.", "The crystal lies 65 meV per atom above another structure of this formula, one built by analogy with a form of CuGaCr₄S₈, in space group F-43m.", "Spins are opposed in all of the Cr1–Cr2 pairs at 2.94 Å and in all of the Cr4–Cr5 pairs at 3.00 Å.", "This is the lowest state found from 33 collinear starts. The list's distances and energies, per Cr, are from rougher runs with fewer k-points, on the structure to which parallel spins first relaxed. With the two compared states relaxed and with the full k-points, this state lies 7.6 meV per Cr below parallel spins. The order that is lowest in the list was relaxed too, and ended clearly higher. The list leaves out further states, from +0.8 up.", "Parallel spins gain 19.2 meV per Cr by a distortion that changes the crystal's symmetry, to which an opposed order led, and the comparison allows for that.", "Without a U, the gap in r²SCAN of a compound with moments on an open d shell can be several times too narrow."]}}